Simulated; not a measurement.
{"formula": "Y3Ru8B6", "space_group": "Fmmm", "property": "Bader charges", "method": {"name": "r²SCAN, with Bader's analysis of the density", "program": "our DFT code", "known_error": "In our tests on over 100 crystals, our DFT code's and VASP's mean charges of an element differed by 0.01 e in the median, and by about 0.3 e at most, in perchlorates, where our DFT code's match a calculation with all the electrons."}, "notes": ["Sites are numbered by element in the order of the structure's list, and are given only where an element's atoms differ by 0.05 e or more.", "A Bader charge is not an oxidation state: in a salt it's usually smaller, and in an alloy it also counts how the atoms share the space.", "Our own script averages the atoms' charges, and gives any maximum of the density on a bond between two like atoms of a non-metal or metalloid to those atoms.", "Electrons between the atoms, as in an electride, count as an atom's unless the density has a maximum there."], "caution": "The crystal's structure or ground state is in some doubt; see the notes after the results.", "values": {"mean_charges_e": {"Y": 1.74, "Ru": -0.41, "B": -0.32}, "charges_of_unlike_sites_e": {"Y1": 1.7, "Y2": 1.76, "Ru1": -0.56, "Ru2": -0.41, "Ru3": -0.34}, "mean_basin_volumes_Å3": {"Y": 14.3, "Ru": 16.5, "B": 8.8}}, "structure": {"cell": {"a": 5.485, "b": 9.466, "c": 17.525}, "sites": [["Y", "4a", 0, 0, 0], ["Y", "8i", 0, 0, 0.1807], ["Ru", "8f", 0.25, 0.25, 0.25], ["Ru", "8i", 0, 0, 0.4163], ["Ru", "16j", 0.25, 0.25, 0.0877], ["B", "8h", 0, 0.3234, 0], ["B", "16m", 0, 0.1582, 0.3269]], "relaxed_in": "r²SCAN", "starting_structure": "a guess, made by putting other elements into another crystal's structure, and relaxing or resizing it with learned potentials"}, "ground_state": {"method": "r²SCAN", "program": "our DFT code", "energy_above_hull_meV_per_atom": 11, "magnetic_order": "ferromagnetic", "kind_of_order_is_decided_in_this_method": false}, "notes_on_the_results": {"notes": ["The remaining notes are on the crystal's structure and ground state.", "The magnetic order is undecided, since the lowest states are too close to rank with confidence. DFT often gives a metal weak moments that the real one lacks, so this one's may not be real."]}, "run_times": {"this_property": ["Our DFT code, r²SCAN single point with Bader charges (17 atoms, 384 k-points, spin-polarised): 74 s on 16 vCPUs (AMD EPYC)."]}}